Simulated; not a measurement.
{"what": "One Ar atom of 15 eV hits bare Cu(111), after adding 9.1 Cl per nm², along the normal, as an ion from a plasma would", "aimed_at": "a point 0.1 Å from the highest atom, which is Cl", "series": "Other records change one of the energy, the projectile, the angle, the aim and the surface.", "method": "Born–Oppenheimer dynamics on r²SCAN forces from plane-wave PAW DFT in VASP, at a cutoff of 400 eV, with the PAW files Cu, Cl_h and Ar_GW, the Γ point, Gaussian smearing of 0.2 eV and no dipole correction. Our script moved the atoms by velocity Verlet, with a varying time step. The slab was relaxed in r²SCAN, to forces of 0.04 eV/Å, and starts at rest, with no thermal or zero-point motion. The Ar arrives as a neutral atom with 15 eV far from the surface, and stands for an ion that has been neutralised on its way in. The atoms at the slab's back are on weak springs, with friction and a mass of at least 16 daltons, so that they take up the shock as a deep solid would. Atoms over 5.6 Å to the side of the first contact have a weaker friction, which takes up what would have spread sideways, unless the projectile has touched them or they're off their sites. Spin-polarised states are tried as atoms come loose, but only for H and for those with two or more unpaired electrons when free, and not always for fast ones, which can be taken out from 1 Å beyond a bond's length. If a trial's state is lower, and the atom or group that gains the moment is loose, that gets the difference back as motion, having been pulled back by too high a state. Otherwise the difference is lost. Whatever comes clear of the slab is taken out of the cell, and its energy is corrected for the rest of its way by calculating it and the slab apart. The run ends 60 fs after the last atom had 1 eV or was on its way out, or at a limit of time or steps. It goes on for up to 510 fs after the hardest collision while a halogen, or a projectile heavier than He, is driven in and most of the energy is potential, since it may then rebound. This one first stopped at 190 fs, and was continued in case a displaced atom had been slow only at its turning point. If a bond has changed, an atom other than H is over 2 Å from its place, or the slab has gained or lost an atom, it's then relaxed with its back held, which is a sudden quench.", "surface": "The slab was cut from the bulk crystal, with 5 atomic layers. The lowest 2 are held at the bulk's places. The modified layer is the lowest of 12,209 structures that a search on learned potentials tried, of which r²SCAN+rVV10 in our DFT code relaxed and ranked the best. It needn't be the form that a plasma leaves. For this impact it was repeated sideways, to 3 times the area. The cell is Cu₁₈₀Cl₁₈, over 198 Å², and 10.1 Å thick. Here only 36 atoms count as its back, and the rest are free. Before the impact, as judged by distance, 18 of the cell's 18 Cl atoms are already bonded to the host.", "known_errors": "This is one trajectory, and no yield or mean. The first collision changes smoothly with the aim and the energy, but what leaves and what damage stays can change wholly with a shift of a few tenths of an Å, as a real surface's vibrations would bring. The surface is undamaged, where one under a plasma is soon disordered. The electrons stay in their ground state, so an ion's neutralisation energy and any heating of the electrons are left out. The usual cells' sizes and frictions were tested with the learned potential NEP89 and a ZBL repulsion, on 780 impacts of Ar at 25 to 75 eV on 13 surfaces, against cells of about 800 to 1,500 atoms, which for the amorphous ones were wider but no deeper. The projectile's fate was the same in 97%, and the energy that it kept differed by a mean 0.4% of the impact's. Where either cell lost an atom off its top, both lost as many in about 70%. The counts of broken bonds differed by 28% of their mean. This sort of impact hasn't been checked against measurements.", "depths": "Depths count down from the host's top, which is the highest atom of its own elements in the slab at rest, outside any loose molecule, and are negative above that. Bonds are judged by distance.", "first_atoms_near_the_line_of_flight_in_r²SCAN": [{"atom": "Cl", "depth_Å": -1.57, "off_the_line_by_Å": 0.11, "bonded_to": "3 Cu", "its_shortest_bond_Å": 2.21, "Bader_charge_e": -0.49}, {"atom": "Cu", "depth_Å": 0.41, "off_the_line_by_Å": 1.1, "bonded_to": "9 Cu and 1 Cl", "its_shortest_bond_Å": 2.21, "Bader_charge_e": 0.19}, {"atom": "Cu", "depth_Å": 0.23, "off_the_line_by_Å": 1.54, "bonded_to": "9 Cu and 2 Cl", "its_shortest_bond_Å": 2.41, "Bader_charge_e": 0.28}, {"atom": "Cu", "depth_Å": 0.0, "off_the_line_by_Å": 1.89, "bonded_to": "9 Cu and 3 Cl", "its_shortest_bond_Å": 2.49, "Bader_charge_e": 0.36}], "outcome_in_r²SCAN": "The Ar is reflected, and keeps 1.02 eV (6.8% of its energy). Nothing else leaves within 543 fs. No bond is left broken or new.", "the_trajectory_in_r²SCAN": {"fs": 543, "steps": 138, "the_projectile's_greatest_depth_Å": -2.86, "its_closest_approaches_Å": {"Cl": 1.76}, "what_came_clear": [{"what": "Ar", "through": "the top", "clear_after_fs": 132, "kinetic_energy_far_away_eV": 1.02, "degrees_from_the_normal": 12, "turned_by_degrees": 168, "cost_of_the_rest_of_its_way_when_taken_out_eV": 0.03}], "greatest_kinetic_energy_of_one_of_the_slab's_atoms_eV": {"Cu": {"in_the_trajectory": 6.19, "from_a_head-on_collision_of_two_free_atoms": 14.22}, "Cl": {"in_the_trajectory": 6.31, "from_a_head-on_collision_of_two_free_atoms": 14.95}}, "where_the_energy_is_at_the_end_eV": {"the_motion_of_all_that_left": 1.02, "the_motion_of_all_that_stayed": 3.1, "potential_energy": 3.46, "taken_up_by_friction": 7.65, "lost_by_the_total's_error": -0.24}, "some_steps": {"columns": ["fs", "the projectile's depth, Å", "its kinetic energy, eV", "its nearest atom, Å", "the slab's kinetic energy, eV", "the potential energy, eV"], "rows": [[1.3, -5.26, 15.01, "Cl 3.70", 0.0, -0.01], [8.9, -4.61, 14.9, "Cl 3.05", 0.0, 0.07], [16.7, -3.96, 13.95, "Cl 2.41", 0.02, 1.01], [25.1, -3.33, 8.37, "Cl 1.87", 0.91, 5.73], [29.5, -3.09, 4.1, "Cl 1.76", 2.96, 7.97], [58.3, -3.0, 0.49, "Cl 2.65", 8.72, 5.81], [92.0, -3.64, 1.01, "Cl 3.30", 6.42, 7.72], [118.8, -4.23, 1.06, "Cl 3.95", 5.26, 8.67], [159.0, null, null, null, 4.27, 8.89], [520.7, null, null, null, 3.3, 3.52]]}}, "the_hardest_collision": {"about": "The step with the greatest force on the projectile, before anything had left. Its potential energy counts from the slab at rest and the projectile far away, and is a single point in each method on r²SCAN's structures. ", "fs": 29.5, "depth_Å": -3.09, "nearest_atom": "Cl", "distance_Å": 1.76, "r²SCAN_force_eV_per_Å": 19.8, "the_projectile's_kinetic_energy_eV": 4.1, "potential_energy_eV": {"r²SCAN": 7.97, "r²SCAN+rVV10": 7.81, "PBEsol": 7.34, "RPBE": 8.27}, "the_methods'_spread": "0.93 eV, which is 6% of the impact's energy"}, "starting_structure": {"about": "36 atoms at and beneath the first contact, relaxed in r²SCAN. All places are in Cartesian Å, with x and y from the aim, and z from the host's top. The line of flight crosses x = y = 0 at z = 1.57.", "cell": [[13.081, 7.553, 0.0], [-13.081, 7.553, 0.0], [0.0, 0.0, 24.1]], "atoms": ["Cl 0.51 -3.32 1.57", "Cl -0.10 -0.03 1.57", "Cl 3.05 -1.13 1.56", "Cl 2.40 2.08 1.54", "Cl -2.57 -2.20 1.55", "Cl -0.74 3.19 1.54", "Cu 1.15 -1.50 0.00", "Cu 1.15 3.54 -0.07", "Cu -3.21 -4.01 -0.08", "Cu -1.03 -2.75 -0.22", "Cu 1.16 1.02 -0.23", "Cu 3.32 -2.76 -0.23", "Cu -1.04 4.80 -0.23", "Cu -1.08 -0.23 -0.41", "Cu 1.16 -4.05 -0.41", "Cu 3.37 -0.21 -0.42", "Cu -3.20 3.50 -0.41", "Cu -1.07 2.24 -0.42", "Cu -3.23 -1.45 -0.42", "Cu 3.39 2.27 -0.42", "Cu -3.22 1.02 -0.50", "Cu 0.40 -2.71 -2.32", "Cu 0.46 -0.23 -2.32", "Cu 2.58 -1.52 -2.32", "Cu 0.46 2.28 -2.35", "Cu -1.78 -3.97 -2.34", "Cu 2.58 3.58 -2.34", "Cu -1.76 -1.49 -2.41", "Cu 2.60 1.03 -2.41", "Cu -1.75 3.54 -2.41", "Cu -1.74 1.02 -2.45", "Cu -3.95 -0.26 -2.46", "Cu -0.29 -1.47 -4.43", "Cu 1.89 -0.24 -4.43", "Cu -0.28 1.03 -4.44", "Cu -2.49 -0.23 -4.48"]}, "run_times": ["r²SCAN relaxation in VASP (198 atoms): 5,677 s on 32 vCPUs (Intel Xeon).", "single points of a free atom or molecule in VASP, in several spin states (r²SCAN) (1 atoms): 32 s on 16 vCPUs (AMD EPYC).", "a leg of a r²SCAN trajectory in VASP, 6 runs (199 atoms): 3,205 to 12,401 s each on 32 vCPUs (AMD EPYC, Intel Xeon).", "r²SCAN relaxation in VASP, after an impact (198 atoms): 7,857 s on 32 vCPUs (Intel Xeon).", "single points in VASP (r²SCAN, r²SCAN+rVV10, PBEsol, RPBE), 2 runs (198 to 199 atoms): 3,172 to 3,278 s each on 32 vCPUs (AMD EPYC, Intel Xeon).", "single points of a free atom or molecule in VASP, in several spin states (r²SCAN, r²SCAN+rVV10, PBEsol, RPBE) (1 atoms): 54 s on 16 vCPUs (AMD EPYC).", "r²SCAN single point in VASP, with Bader's charges by critic2 (198 atoms): 3,346 s on 32 vCPUs (AMD EPYC)."]}